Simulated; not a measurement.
{"solid": "ZnF2", "about": "A crystal that was tested as a rival to conductors in their atomic layer deposition. It may be unstable, or no solid at these temperatures. It was relaxed from 2 structures of databases, of which the lowest goes on, with no shaking. No other forms were searched, so this needn't be the lowest or the usual one.", "method": "Plane-wave PAW DFT, with no Hubbard U or spin–orbit coupling. rev-vdW-DF2 made the structures, and the other functionals are single points on those. Each energy had a search for lower electronic states, and is extrapolated to no smearing. optB88-vdW is close kin to rev-vdW-DF2, so their agreement shows little, and RPBE has no dispersion, which leaves layered and molecular crystals strained or unbound. Every functional's thermal terms come from rev-vdW-DF2's harmonic phonons (by phonopy), at a fixed volume, with no electronic, magnetic or configurational entropy. Melting, sublimation and other changes of phase are ignored.", "lab_check": "This sort of solid hasn't been checked against measurements here.", "formation_in_eV_an_atom": {"from": "solid Zn and F₂ as an ideal gas at 1 bar", "static_energy": {"rev-vdW-DF2": -2.395, "r²SCAN+rVV10": -2.625, "optB88-vdW": -2.476, "RPBE": -2.194}, "agreement_on_that": "The methods agree on the sign, and range over 0.43 eV an atom, or 18% of their mean.", "enthalpy_at_298_K": {"rev-vdW-DF2": -2.385, "r²SCAN+rVV10": -2.615, "optB88-vdW": -2.466, "RPBE": -2.183}, "free_energy_at_200_°C": {"rev-vdW-DF2": -2.115, "r²SCAN+rVV10": -2.345, "optB88-vdW": -2.195, "RPBE": -1.913}, "free_energy_at_300_°C": {"rev-vdW-DF2": -2.06, "r²SCAN+rVV10": -2.29, "optB88-vdW": -2.14, "RPBE": -1.858}, "free_energy_at_400_°C": {"rev-vdW-DF2": -2.005, "r²SCAN+rVV10": -2.235, "optB88-vdW": -2.086, "RPBE": -1.803}}, "in_rev-vdW-DF2": {"space_group": "P4_2/mnm (136)", "volume_in_Å³_an_atom": 11.89, "shortest_distances_in_Å": {"F–F": 2.638, "F–Zn": 2.038, "Zn–Zn": 3.165}, "structure": {"cell": {"a_Å": 4.747, "b_Å": 4.747, "c_Å": 3.165, "alpha": 90.0, "beta": 90.0, "gamma": 90.0}, "fractional_positions": "Zn 0.5000 0.5000 0.5000; Zn 0.0000 0.0000 0.0000; F 0.6965 0.6965 0.0000; F 0.8035 0.1965 0.5000; F 0.3035 0.3035 0.0000; F 0.1965 0.8035 0.5000"}, "other_forms": [{"space_group": "Pbcn (60)", "higher_by_eV_an_atom": 0.002}], "phonons": {"atoms_in_the_supercell": 48, "highest_in_cm⁻¹_with_no_LO–TO_splitting": 496, "zero_point_energy_in_eV_an_atom": 0.045, "entropy_at_298_K_in_J/K_a_mole_of_formula_units": 78.8}}, "Kohn–Sham_gap_in_eV_on_the_k-mesh,_which_can_miss_the_band_edges_or_a_crossing": {"rev-vdW-DF2": 3.55, "r²SCAN+rVV10": 4.2, "optB88-vdW": 3.62, "RPBE": 3.76}, "run_times": ["rev-vdW-DF2 relaxation of a crystal, 2 runs (6 to 12 atoms): 4 to 6 s each on 16 vCPUs (AMD EPYC).", "rev-vdW-DF2 single point, with a search for lower electronic states, 2 runs (6 to 12 atoms): 6 to 8 s each on 16 vCPUs (AMD EPYC).", "r²SCAN+rVV10 single point, with a search for lower electronic states (6 atoms): 5 s on 16 vCPUs (AMD EPYC).", "optB88-vdW single point, with a search for lower electronic states (6 atoms): 4 s on 16 vCPUs (AMD EPYC).", "RPBE single point, with a search for lower electronic states (6 atoms): 5 s on 16 vCPUs (AMD EPYC).", "rev-vdW-DF2 forces for phonopy's finite displacements, in the DFT code (48 atoms): 15 s on 16 vCPUs (AMD EPYC)."]}